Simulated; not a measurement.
{"material": "amorphous Si₇₂Mg₂₈ oxide", "family": "silicate, aluminate and oxynitride glasses", "design": {"Al": 0, "Mg": 28, "Sr": 0, "La": 0, "Y": 0, "Sc": 0, "Ta": 0, "Ti": 0, "nitrogen": 0}, "nominal_atomic_percent": {"Si": 26.47, "Mg": 10.29, "O": 63.23}, "method": "One small cell of this glass, which a learned potential quenched from the melt. r²SCAN in the DFT code relaxed the atoms without spin, in a cell whose volume the potential had set, and HSE06 was run on the result. A gap lies between a cell's highest filled and lowest empty levels at Γ, so tail and defect states count. The formation energy is from the elements' crystals and O₂ and N₂ molecules, with no correction. The quench is many orders of magnitude faster than any real melt's, and the glass has no hydrogen or pores, so a deposited film may be denser or lighter. This composition may crystallise or unmix when it is really melted.", "check_against_measurements": "None of these values has been checked against measurements.", "atoms_in_the_cell": {"Mg": 8, "O": 50, "Si": 21}, "shows_crystalline_order": false, "formation_energy_ev_per_atom": -2.889, "r2scan_gap_ev": 4.413, "hse06_gap_ev": 5.525, "relaxation": {"converged": true, "steps": 7, "energy_change_ev": -0.115, "largest_force_left_ev_per_angstrom": 0.034}, "structure_from_the_learned_potential": {"cubic_cell_side_angstrom": 10.353, "positions_angstrom": {"Mg": [[9.892, 8.859, 4.185], [8.657, 7.283, 2.018], [5.977, 0.942, 5.92], [0.228, 4.028, 6.98], [2.645, 3.384, 9.194], [4.936, 9.75, 3.071], [3.999, 6.3, 7.831], [0.956, 8.134, 6.755]], "O": [[8.821, 3.771, 6.396], [3.176, 7.755, 1.261], [2.369, 0.113, 7.385], [0.448, 1.825, 6.603], [5.535, 8.31, 4.03], [7.236, 5.441, 2.486], [3.255, 1.913, 10.161], [3.302, 3.346, 4.459], [4.137, 4.971, 6.151], [6.882, 6.193, 5.028], [8.175, 1.346, 5.675], [2.363, 1.066, 4.944], [0.461, 7.075, 8.282], [10.047, 8.726, 2.203], [0.331, 5.962, 0.407], [8.156, 8.091, 3.809], [4.971, 5.846, 0.805], [0.745, 7.551, 4.916], [7.338, 1.513, 9.833], [2.8, 2.709, 7.126], [8.136, 2.398, 1.787], [3.139, 1.841, 2.46], [2.709, 6.268, 9.58], [7.163, 9.46, 8.706], [6.829, 4.087, 0.277], [5.042, 4.972, 3.611], [4.046, 10.163, 1.331], [10.087, 9.748, 5.954], [4.217, 4.323, 8.504], [5.41, 2.565, 6.678], [10.336, 0.994, 2.043], [7.112, 3.565, 4.388], [7.06, 8.651, 6.176], [4.861, 0.977, 4.243], [9.091, 0.708, 8.087], [4.999, 9.808, 7.226], [5.544, 1.984, 1.325], [7.517, 6.821, 0.495], [0.967, 4.963, 5.546], [3.551, 9.196, 9.356], [2.495, 5.078, 1.479], [0.357, 5.821, 3.001], [0.237, 3.564, 1.642], [9.167, 10.001, 0.081], [1.481, 9.742, 0.553], [2.959, 7.955, 7.093], [9.556, 2.698, 3.942], [2.753, 6.02, 4.074], [1.054, 4.446, 8.722], [5.57, 7.355, 8.063]], "Si": [[6.608, 5.593, 0.909], [3.483, 1.823, 4.02], [2.984, 9.184, 0.493], [9.497, 0.751, 6.548], [8.166, 0.22, 9.3], [3.993, 1.509, 1.123], [3.418, 6.224, 0.74], [3.755, 4.876, 4.549], [1.038, 5.989, 9.259], [4.297, 3.569, 7.101], [6.607, 5.035, 3.934], [6.873, 7.824, 4.74], [10.342, 9.941, 1.212], [6.247, 8.685, 7.61], [9.65, 2.426, 2.352], [1.151, 6.08, 4.46], [6.952, 2.527, 0.688], [3.488, 9.314, 7.743], [2.026, 1.407, 6.483], [8.433, 2.958, 5.12], [0.854, 5.055, 1.66]]}}, "structure_relaxed_by_dft": {"cubic_cell_side_angstrom": 10.353, "positions_angstrom": {"Mg": [[9.898, 8.821, 4.177], [8.593, 7.345, 1.974], [5.93, 0.916, 5.903], [0.222, 4.057, 7.008], [2.628, 3.373, 9.212], [4.769, 9.603, 3.153], [3.996, 6.283, 7.837], [0.943, 8.118, 6.776]], "O": [[8.851, 3.774, 6.35], [3.18, 7.784, 1.259], [2.404, 0.116, 7.358], [0.433, 1.808, 6.62], [5.542, 8.257, 4.111], [7.237, 5.449, 2.466], [3.266, 1.899, 10.174], [3.338, 3.35, 4.474], [4.147, 4.976, 6.169], [6.957, 6.158, 5.034], [8.197, 1.346, 5.612], [2.349, 1.094, 4.94], [0.442, 7.05, 8.287], [10.025, 8.757, 2.178], [0.337, 6.008, 0.442], [8.152, 8.097, 3.804], [4.971, 5.874, 0.81], [0.77, 7.548, 4.924], [7.291, 1.518, 9.809], [2.754, 2.733, 7.137], [8.17, 2.43, 1.719], [3.125, 1.863, 2.455], [2.709, 6.282, 9.581], [7.127, 9.435, 8.759], [6.798, 4.101, 0.244], [5.07, 4.99, 3.631], [4.043, 10.167, 1.358], [10.071, 9.731, 5.943], [4.195, 4.303, 8.513], [5.356, 2.533, 6.652], [0.009, 1.016, 2.023], [7.129, 3.544, 4.352], [7.11, 8.593, 6.226], [4.822, 0.91, 4.22], [9.013, 0.703, 8.042], [5.025, 9.774, 7.2], [5.551, 2.003, 1.333], [7.497, 6.83, 0.454], [1.056, 4.988, 5.63], [3.558, 9.215, 9.345], [2.508, 5.097, 1.49], [0.389, 5.773, 3.061], [0.263, 3.588, 1.599], [9.164, 10.048, 0.064], [1.475, 9.752, 0.535], [2.944, 7.95, 7.107], [9.579, 2.736, 3.897], [2.79, 6.041, 4.083], [1.036, 4.443, 8.774], [5.562, 7.324, 8.09]], "Si": [[6.61, 5.603, 0.894], [3.486, 1.829, 4.019], [2.989, 9.21, 0.48], [9.487, 0.743, 6.521], [8.127, 0.227, 9.292], [4.007, 1.519, 1.137], [3.417, 6.244, 0.735], [3.786, 4.892, 4.569], [1.025, 5.995, 9.283], [4.272, 3.563, 7.097], [6.644, 5.029, 3.923], [6.906, 7.785, 4.779], [10.34, 9.966, 1.188], [6.26, 8.638, 7.634], [9.675, 2.457, 2.307], [1.194, 6.065, 4.502], [6.945, 2.547, 0.664], [3.507, 9.308, 7.724], [2.019, 1.42, 6.488], [8.458, 2.963, 5.084], [0.869, 5.087, 1.68]]}}, "run_times": ["a learned potential's quench at 7 K/ps in LAMMPS, 4 melts to a run, 4 runs (400 atoms): 3,998 to 4,790 s each on 4 vCPUs (AMD EPYC).", "a learned potential's quench of 6 small cells in LAMMPS (79 atoms): 250 s on 4 vCPUs (AMD EPYC).", "r²SCAN relaxation, 6 runs (79 to 81 atoms): 26 to 61 s each on 16 vCPUs (AMD EPYC, Intel Xeon).", "r²SCAN single point, 6 runs (79 to 81 atoms): 5 to 13 s each on 16 vCPUs (AMD EPYC, Intel Xeon).", "HSE06 single point, 6 runs (79 to 81 atoms): 13 to 28 s each on 16 vCPUs (AMD EPYC, Intel Xeon)."]}